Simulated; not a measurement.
{"formula": "Hf4MnPd15", "space_group": "P4/mmm", "property": "magnetic ground state among collinear orders", "method": {"name": "r²SCAN", "program": "dft", "known_error": "On metals of V to Ni other than oxides and halides in our tests, it told rightly whether a magnet has a net moment or is an antiferromagnet in 82 of 96, made strong magnets' net moments 14% too large on average, and gave moments to 13 of 22 that have no magnetic order. Its competing phases and elements may have used any of our builds. Put on one zero, their energies agreed within 0.13 meV per atom in nine of ten, but about one magnetic run in fifty ended in another state."}, "notes": ["The moments are spins alone, and a site's is that within a sphere whose radius is about 0.4 of its atom's shortest bond.", "A label such as Pd1 counts that element's sites, in the structure's order.", "The values with spin–orbit coupling rest on a further run, with no atom moved and the spins started along c. All the others leave it out.", "The polarisation is averaged over about 0.1 eV.", "Moments that are too large can reverse the polarisation's sign, as they do in iron.", "In our tests r²SCAN made most magnetic metals' net moments too large, a few by over half. A weak moment can be several times too large, and even a large one may not be real."], "caution": "Some of these results are doubtful; see the notes after them.", "structure": {"cell": {"a": 3.971, "c": 19.811}, "sites": [["Hf", "2g", 0, 0, 0.1942], ["Hf", "2g", 0, 0, 0.3985], ["Mn", "1a", 0, 0, 0], ["Pd", "1c", 0.5, 0.5, 0], ["Pd", "2e", 0, 0.5, 0.5], ["Pd", "2h", 0.5, 0.5, 0.2], ["Pd", "2h", 0.5, 0.5, 0.4], ["Pd", "4i", 0, 0.5, 0.0995], ["Pd", "4i", 0, 0.5, 0.2997]], "relaxed_in": "r²SCAN", "starting_structure": "a guess, made by putting other elements into another crystal's structure, and relaxing or resizing it with learned potentials"}, "values": {"magnetic_order": "ferromagnetic", "kind_of_order_is_decided_in_this_method": false, "net_moment_μB_per_formula_unit": 4.44, "magnetisation_T": 0.17, "site_moments_μB": {"Mn": 4.28, "Pd1": 0.06, "Pd5": 0.04}, "spin_polarisation_at_fermi_level_percent": 19, "with_spin_orbit": {"sizes_of_spin_moments_μB": {"Mn": 4.29}, "net_spin_moment_μB_per_formula_unit": 4.59}, "without_it_on_the_same_k_points": {"sizes_of_spin_moments_μB": {"Mn": 4.3}, "net_spin_moment_μB_per_formula_unit": 4.6}, "list_of_orders": [{"order": "parallel spins", "energy_meV_per_magnetic_atom": 0}, {"order": "spins opposed in none of the Mn–Mn pairs at 3.97 Å and all at 19.84 Å", "energy_meV_per_magnetic_atom": 0.5}, {"order": "spins opposed in 1/4 of the Mn–Mn pairs at 3.97 Å and none at 19.84 Å", "energy_meV_per_magnetic_atom": 32}, {"order": "spins opposed in half of the Mn–Mn pairs at 3.97 Å and none at 19.84 Å", "energy_meV_per_magnetic_atom": 35}, {"order": "spins opposed in all of the Mn–Mn pairs at 3.97 Å and all at 19.84 Å", "energy_meV_per_magnetic_atom": 46}]}, "ground_state": {"method": "r²SCAN", "program": "dft", "energy_above_hull_meV_per_atom": 0}, "notes_on_the_results": {"notes": ["By their coarse meshes of k-points, the list's energies can be several meV off.", "The magnetic order is undecided, since the lowest states are too close to rank with confidence. One of them has opposed spins and no net moment, and the values are for another.", "No state is clearly lower than this one, of those found from seven collinear starts. The list's distances and energies, per Mn, are from rougher runs with fewer k-points, on the structure relaxed from parallel spins. With the two compared states relaxed and with the full k-points, the best other state lies 0.1 meV per Mn lower. That is so slight that parallel spins are shown by convention. The list leaves out further states, from +50 up."]}}